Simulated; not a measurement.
{"formula": "Gd5Y11O24", "space_group": "P1", "property": "spontaneous polarisation and its reversal", "method": {"name": "r²SCAN, with a search for a non-polar structure from which the Berry phase could be followed, at 0 K", "program": "The DFT code, with our own scripts for that search", "known_error": "The search can miss a real ferroelectric, as in our tests it did NaNO₂, which reverses by turning its groups."}, "notes": ["The remaining notes are on the crystal's structure and ground state.", "The gap in r²SCAN is typically 20 to 30% too narrow, by our tests.", "r²SCAN can choose the wrong magnetic order, or give one to a crystal that really has none."], "caution": "The crystal's structure or ground state is in some doubt; see the notes after the results.", "values": {"spontaneous_polarisation_μC_per_cm2": null, "switching_barrier_upper_bound_meV_per_atom": null, "polar_well_depth_upper_bound_meV_per_atom": null, "ideal_switching_field_upper_bound_MV_per_cm": null}, "structure": {"cell": {"a": 9.228, "b": 9.244, "c": 9.245, "alpha": 109.54, "beta": 109.39, "gamma": 109.44}, "sites": [["Gd", "1a", 0, 0, 0], ["Gd", "1a", 0.0315, 0.749, 0.2183], ["Gd", "1a", 0.3143, 0.7803, 0.0315], ["Gd", "1a", 0.7489, 0.2802, 0.9668], ["Gd", "1a", 0.8125, 0.7807, 0.5308], ["Y", "1a", 0.0319, 0.2493, 0.716], ["Y", "1a", 0.065, 0.5633, 0.5007], ["Y", "1a", 0.2503, 0.2829, 0.4686], ["Y", "1a", 0.2818, 0.0312, 0.7486], ["Y", "1a", 0.283, 0.5313, 0.2512], ["Y", "1a", 0.4971, 0.4965, 0.9981], ["Y", "1a", 0.5307, 0.8125, 0.7818], ["Y", "1a", 0.5318, 0.3134, 0.2823], ["Y", "1a", 0.5645, 0.0647, 0.4996], ["Y", "1a", 0.7793, 0.5295, 0.7479], ["Y", "1a", 0.782, 0.032, 0.2505], ["O", "1a", 0.011, 0.3024, 0.4891], ["O", "1a", 0.0134, 0.488, 0.2212], ["O", "1a", 0.0224, 0.0033, 0.2646], ["O", "1a", 0.0449, 0.8022, 0.4822], ["O", "1a", 0.0487, 0.7673, 0.9748], ["O", "1a", 0.055, 0.0452, 0.7913], ["O", "1a", 0.2385, 0.4962, 0.9794], ["O", "1a", 0.2532, 0.2635, 0.2114], ["O", "1a", 0.2717, 0.7927, 0.7793], ["O", "1a", 0.2926, 0.2701, 0.7174], ["O", "1a", 0.3157, 0.8015, 0.2938], ["O", "1a", 0.3243, 0.5628, 0.5211], ["O", "1a", 0.5089, 0.0179, 0.7049], ["O", "1a", 0.5105, 0.2914, 0.5208], ["O", "1a", 0.5167, 0.2577, 0.0189], ["O", "1a", 0.5449, 0.0649, 0.2408], ["O", "1a", 0.5501, 0.5704, 0.2779], ["O", "1a", 0.5549, 0.7594, 0.0105], ["O", "1a", 0.7365, 0.7567, 0.7376], ["O", "1a", 0.7474, 0.5405, 0.9865], ["O", "1a", 0.7709, 0.9916, 0.4775], ["O", "1a", 0.7888, 0.0697, 0.0213], ["O", "1a", 0.8123, 0.5172, 0.5094], ["O", "1a", 0.8236, 0.3031, 0.7574]], "relaxed_in": "r²SCAN", "starting_structure": "a guess, made by putting other elements into another crystal's structure, and relaxing or resizing it with learned potentials"}, "ground_state": {"method": "r²SCAN", "program": "dft", "energy_above_hull_meV_per_atom": 1, "magnetic_order": "ferrimagnetic", "kind_of_order_is_decided_in_this_method": false}, "notes_on_the_results": {"notes": ["No polarisation is given. It would be the change from a non-polar structure that lies halfway between the crystal and a copy with its whole polarisation reversed. No such structure was found in the crystal's own cell that the atoms could reach by moving directly, without colliding. A non-polar structure that leads to no such copy may still lie nearby. Each atom is taken straight to a nearby place of its kind in the reversed copy, so routes on which a group turns far, and most on which layers slide, aren't tried. Nor are those in which spins turn over, or electrons hop between atoms.", "The remaining notes are on the crystal's structure and ground state.", "The magnetic order is undecided, since the lowest states are too close to rank with confidence.", "The gap depends on the order: in r²SCAN and on the same k-points, another state, with opposed spins and no net moment, has a gap that is 0.05 eV wider."]}}